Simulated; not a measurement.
{"series": "Selective deposition: Hf(NMe₂)₄ [tetrakis(dimethylamido)hafnium] on a layer of each inhibitor on wurtzite CoO(0001) with 5.7 bridging OH per nm² (a model of cobalt's native oxide)", "what_changes": "the inhibitor", "about": "These values are gathered from the members' own records, and the series may have further members that aren't given here. A pair of members is compared in the methods that have both. The methods disagree on it if two put it in opposite orders, each by more than any stated margin, and it's otherwise too close to tell if one is within that margin. Signs are counted likewise. A percentage is null where the mean size is within the margin. Agreement between methods doesn't show that they're right.", "quantities": [{"quantity": "the whole precursor's adsorption energy on the full layer, in eV", "methods_and_checks": ["Plane-wave PAW DFT on slabs in the DFT code. Learned potentials proposed the structures, r²SCAN+rVV10 converged them, and any other method is a single point on those. Energies have no zero-point terms. Each member has the fastest of its searched reactions, by transition-state theory at 250 °C and 10 Pa, so the sort can change along the series. A product can fall back until its by-product leaves, or until a further step uses it up, which is assumed to take a second. An H atom that splits off an arriving molecule on a metal is assumed not to return. The layer is one packing in a small periodic cell, on an ideal slab, and a missing molecule repeats in every cell. A real layer has a range of gaps, and boundaries and dirt, and can spread aside to make room. A co-reactant can also change it, as by hydrolysing a silane's remaining ligands. So these numbers don't say whether a real film grows. No barrier in a layer has been checked against a measurement. Forty cases on layers were searched again, from another seed and with twice the effort. In r²SCAN+rVV10, 76 bound states moved by 0.06 eV on average (5% of the binding), and three were lower by 0.2 to 0.9 eV. 126 reactions' tops moved by 0.15 eV (13% of their mean distance from the gas's level): 12 were lower by 0.2 to 1.3 eV, and 14 higher by 0.2 to 1.0. So the fastest rate at 250 °C moved over a hundredfold on 17 of 75 faces. Both searches share their potentials and their rules for sites, and can miss the same path. These are calculated steps on ideal slabs, and no forecast of whether or where a film grows, even where the methods agree. A rule that we built on such steps called 22 of 50 published cases of selective deposition rightly (44%), where always saying “no selectivity” gets 25. On the cobalt oxide, rev-vdW-DF2 and optB88-vdW nearly close the slab's gap (to 0.1 and 0.2 eV, against 0.9 in r²SCAN+rVV10 and 2.6 in HSE06-D3(BJ)), so their values there deserve less trust. For two layers' loss by heat they put the products 0.4 to 1.1 eV (18 to 36%) below r²SCAN+rVV10's, where HSE06-D3(BJ) put them 0.3 eV above."], "members": [{"member": "AcOH [acetic acid]", "r²SCAN+rVV10": -0.58, "rev-vdW-DF2": -0.4, "optB88-vdW": -0.74, "HSE06-D3(BJ)": -0.53}, {"member": "BuPO₃H₂ [butylphosphonic acid]", "r²SCAN+rVV10": -0.98, "rev-vdW-DF2": -0.86, "optB88-vdW": -1.34, "HSE06-D3(BJ)": -1.01}, {"member": "EtOH [ethanol]", "r²SCAN+rVV10": -0.66, "rev-vdW-DF2": -0.58, "optB88-vdW": -0.88, "HSE06-D3(BJ)": -0.68}, {"member": "aniline", "r²SCAN+rVV10": -0.81, "rev-vdW-DF2": -0.65, "optB88-vdW": -1.03, "HSE06-D3(BJ)": -0.87}, {"member": "hexyne [3-hexyne]", "r²SCAN+rVV10": -0.61, "rev-vdW-DF2": -0.49, "optB88-vdW": -0.8, "HSE06-D3(BJ)": -0.6}]}, {"quantity": "the energy of the fastest reaction's top on the full layer, from the reactants, in eV"}, {"quantity": "the whole precursor's adsorption energy on the layer with one molecule missing, in eV", "methods_and_checks": ["Plane-wave PAW DFT on slabs in the DFT code. Learned potentials proposed the structures, r²SCAN+rVV10 converged them, and any other method is a single point on those. Energies have no zero-point terms. Each member has the fastest of its searched reactions, by transition-state theory at 250 °C and 10 Pa, so the sort can change along the series. A product can fall back until its by-product leaves, or until a further step uses it up, which is assumed to take a second. An H atom that splits off an arriving molecule on a metal is assumed not to return. The layer is one packing in a small periodic cell, on an ideal slab, and a missing molecule repeats in every cell. A real layer has a range of gaps, and boundaries and dirt, and can spread aside to make room. A co-reactant can also change it, as by hydrolysing a silane's remaining ligands. So these numbers don't say whether a real film grows. No barrier in a layer has been checked against a measurement. Forty cases on layers were searched again, from another seed and with twice the effort. In r²SCAN+rVV10, 76 bound states moved by 0.06 eV on average (5% of the binding), and three were lower by 0.2 to 0.9 eV. 126 reactions' tops moved by 0.15 eV (13% of their mean distance from the gas's level): 12 were lower by 0.2 to 1.3 eV, and 14 higher by 0.2 to 1.0. So the fastest rate at 250 °C moved over a hundredfold on 17 of 75 faces. Both searches share their potentials and their rules for sites, and can miss the same path. These are calculated steps on ideal slabs, and no forecast of whether or where a film grows, even where the methods agree. A rule that we built on such steps called 22 of 50 published cases of selective deposition rightly (44%), where always saying “no selectivity” gets 25. On the cobalt oxide, rev-vdW-DF2 and optB88-vdW nearly close the slab's gap (to 0.1 and 0.2 eV, against 0.9 in r²SCAN+rVV10 and 2.6 in HSE06-D3(BJ)), so their values there deserve less trust. For two layers' loss by heat they put the products 0.4 to 1.1 eV (18 to 36%) below r²SCAN+rVV10's, where HSE06-D3(BJ) put them 0.3 eV above."], "members": [{"member": "AcOH [acetic acid]", "r²SCAN+rVV10": -0.83, "rev-vdW-DF2": -0.7, "optB88-vdW": -1.06, "HSE06-D3(BJ)": -0.84}, {"member": "BuPO₃H₂ [butylphosphonic acid]", "r²SCAN+rVV10": -1.15, "rev-vdW-DF2": -1.08, "optB88-vdW": -1.6, "HSE06-D3(BJ)": -1.12}, {"member": "EtOH [ethanol]", "r²SCAN+rVV10": -0.67, "rev-vdW-DF2": -0.56, "optB88-vdW": -0.85, "HSE06-D3(BJ)": -0.72}, {"member": "aniline", "r²SCAN+rVV10": -1.02, "rev-vdW-DF2": -0.88, "optB88-vdW": -1.24, "HSE06-D3(BJ)": -1.1}, {"member": "hexyne [3-hexyne]", "note": "It binds more strongly beyond a barrier to its entry.", "r²SCAN+rVV10": -0.95, "rev-vdW-DF2": -0.79, "optB88-vdW": -1.19, "HSE06-D3(BJ)": -0.95}]}, {"quantity": "the energy of the fastest reaction's top on the layer with one molecule missing, from the reactants, in eV"}]}